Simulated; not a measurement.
{"title": "A molecule parts over two of the surface's atoms (the etchant: HBr; the proton's relay: none; the surface: bare rutile TiO₂(110); the earlier steps: 2 × HBr on one Ti; the atoms to which its halves are drawn: Ti and O)", "sort": "a molecule parts over two of the surface's atoms", "series": [{"series": "A molecule parts over two of the surface's atoms (the etchant: HBr; the proton's relay: none; the earlier steps: 2 × HBr on one cation; the atoms to which its halves are drawn: a cation and O)", "what_changes": "the surface and its site", "here": "bare rutile TiO₂(110); Ti and O"}, {"series": "A molecule parts over two of the surface's atoms (the etchant: HBr; the proton's relay: none; the surface: bare rutile TiO₂(110); the atoms to which its halves are drawn: Ti and O; the earlier steps' gas: HBr)", "what_changes": "the number of earlier steps on that atom", "here": "2"}, {"series": "A molecule parts over two of the surface's atoms (the etchant: HX; the proton's relay: none; the surface: bare rutile TiO₂(110); the earlier steps: 2 × HX on one Ti; the atoms to which its halves are drawn: Ti and O)", "what_changes": "the halogen X", "here": "Br"}], "method": "The structures were to be converged with r²SCAN+rVV10 on a slab, in the DFT code, after any search for them with a learned potential.", "no_result": "The step wasn't searched, since the product of the earlier step *TiBr + *O + HBr(g) → *TiBr–Br + *O–H rearranged as it relaxed. ", "run_times": ["search for the lowest product with the learned potential PET-MAD and D3(BJ), 3 runs (128 to 130 atoms): 429 to 568 s each on 16 vCPUs (AMD EPYC, Intel Xeon).", "r²SCAN+rVV10 relaxation, with the learned potential PET-MAD choosing the steps, 5 runs (126 to 130 atoms): 69 to 517 s each on 16 vCPUs (AMD EPYC, Intel Xeon, Intel Xeon 6975P-C).", "r²SCAN+rVV10 single point, with a search for lower electronic states, 5 runs (126 to 130 atoms): 163 to 674 s each on 16 vCPUs (AMD EPYC, Intel Xeon).", "r²SCAN+rVV10 relaxation of a molecule in the DFT code, with the learned potential PET-MAD choosing the steps (2 atoms): 13 s on 8 vCPUs (AMD EPYC).", "r²SCAN+rVV10 single point of a molecule in the DFT code, with a search for lower electronic states (2 atoms): 16 s on 8 vCPUs (AMD EPYC)."]}